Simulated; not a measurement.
{"series": "Local modes of Li_Al–H_i in wurtzite AlN, by charge", "what_changes": "the charge", "about": "These values are gathered from the members' own records, and the series may have further members that aren't given here. A pair of members is compared in the methods that have both. The methods disagree on it if two put it in opposite orders, each by more than any stated margin, and it's otherwise too close to tell if one is within that margin. Signs are counted likewise. A percentage is null where the mean size is within the margin. Agreement between methods doesn't show that they're right.", "quantities": [{"quantity": "the harmonic wavenumber of the highest local vibrational mode of the defect's light atoms and their neighbours, in cm⁻¹", "methods_and_checks": ["Plane-wave PAW DFT in VASP, by finite displacements, in cells of 64 to 224 sites. Each method relaxes the defect itself, on one fixed lattice. A mode counts as local only outside the host's phonon bands, so a defect with none may still vibrate faster than one whose mode lies in a gap between them. Another method's value is for the mode that is highest in r²SCAN, though it may not be that method's own highest. It's r²SCAN's value times their ratio, which may be from a smaller cell or fewer k-points. A small v is a vacancy. For modes of H, r²SCAN passed a check against 43 measured lines, mostly stretches, in Si, Ge, III–V and II–VI compounds and oxides. Taking the anharmonic fundamental where one is given, it was 3.3% off on average and 12% at worst, and its changes between defects in one host were 15% off, with the right sign in all 61 that were over 3%. Ten of those stretches have only a harmonic value, which was 5% too high on average. With the same anharmonic shifts, HSE06 was about 4% off (mostly too high), PBEsol 6% (mostly too low) and RPBE 3%."], "members": [{"member": "-1", "note": "In r²SCAN it lies 298% above the host's phonon bands. The light atom with the largest share is H (94%), which is nearest to N at 1.01 Å and Li at 1.75 Å.", "r²SCAN": 3578.0, "HSE06": 3621.0, "PBEsol": 3445.0, "RPBE": 3527.0}, {"member": "0", "note": "In r²SCAN it lies 293% above the host's phonon bands. The light atom with the largest share is H (94%), which is nearest to N at 1.01 Å and Li at 1.82 Å.", "r²SCAN": 3533.0, "HSE06": 3563.0, "PBEsol": 3429.0, "RPBE": 3506.0}, {"member": "+1", "note": "In r²SCAN it lies 287% above the host's phonon bands. The light atom with the largest share is H (94%), which is nearest to N at 1.02 Å and Li at 1.90 Å. Its spin is undecided.", "r²SCAN": 3474.0, "HSE06": 3473.0, "PBEsol": 3416.0, "RPBE": 3487.0}], "agreement": {"margin": 10.0, "all methods": {"on_each_member's_sign": {"agree": 3, "disagree": 0}, "on_each_pair's_order": {"agree": 3, "disagree": 0}}, "HSE06 against r²SCAN": {"on_each_member's_sign": {"agree": 3, "disagree": 0}, "on_each_pair's_order": {"agree": 3, "disagree": 0}, "mean_difference": 24.0, "mean_absolute_difference_as_percent_of_the_mean_size": 0.7, "mean_absolute_difference_in_changes_between_members_as_percent_of_their_mean_size": 42.3}, "PBEsol against r²SCAN": {"on_each_member's_sign": {"agree": 3, "disagree": 0}, "on_each_pair's_order": {"agree": 3, "disagree": 0}, "mean_difference": -98.3, "mean_absolute_difference_as_percent_of_the_mean_size": 2.8, "mean_absolute_difference_in_changes_between_members_as_percent_of_their_mean_size": 72.1}, "RPBE against r²SCAN": {"on_each_member's_sign": {"agree": 3, "disagree": 0}, "on_each_pair's_order": {"agree": 3, "disagree": 0}, "mean_difference": -21.7, "mean_absolute_difference_as_percent_of_the_mean_size": 0.9, "mean_absolute_difference_in_changes_between_members_as_percent_of_their_mean_size": 61.5}}}]}